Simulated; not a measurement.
{"series": "The size of Ca on a site of Al in crystals with a gap, at the charge +1", "what_changes": "the host", "about": "These values are gathered from the members' own records, and the series may have further members that aren't given here. A pair of members is compared in the methods that have both. The methods disagree on it if two put it in opposite orders, each by more than any stated margin, and it's otherwise too close to tell if one is within that margin. Signs are counted likewise. A percentage is null where the mean size is within the margin. Agreement between methods doesn't show that they're right.", "quantities": [{"quantity": "the relaxation volume with the Fermi level tied to the conduction band's edge, in Å³", "methods_and_checks": ["Plane-wave PAW DFT, from supercells' stresses, with each method on its own lattice. Against measurements, and as a share of their mean size, HSE06 missed the volumes of 12 dopants in Si, Ge, GaAs and diamond by 20% on average, the pressure shifts of 16 levels in Si, Ge, GaAs and InP by 19%, and the traceless dipoles of 6 defects in Si and diamond by 26%, with every clear sign right. Most of those levels' shifts are largely the band's own. No other host was checked, and so no oxide or nitride."], "members": [{"member": "wurtzite AlN", "HSE06": 19.5, "DD-r²SCAN": 19.5, "r²SCAN": 19.1}, {"member": "α-Al2O3", "HSE06": 21.8, "DD-r²SCAN": 21.3, "r²SCAN": 21.0}], "agreement": {"margin": 0.7, "all methods": {"on_each_member's_sign": {"agree": 2, "disagree": 0}, "on_each_pair's_order": {"agree": 1, "disagree": 0}}, "DD-r²SCAN against HSE06": {"on_each_member's_sign": {"agree": 2, "disagree": 0}, "on_each_pair's_order": {"agree": 1, "disagree": 0}, "mean_difference": -0.25, "mean_absolute_difference_as_percent_of_the_mean_size": 1.2, "mean_absolute_difference_in_changes_between_members_as_percent_of_their_mean_size": 21.7}, "r²SCAN against HSE06": {"on_each_member's_sign": {"agree": 2, "disagree": 0}, "on_each_pair's_order": {"agree": 1, "disagree": 0}, "mean_difference": -0.6, "mean_absolute_difference_as_percent_of_the_mean_size": 2.9, "mean_absolute_difference_in_changes_between_members_as_percent_of_their_mean_size": 17.4}}}]}